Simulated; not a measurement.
{"title": "Diffusion of Ar through ScAl, as an interstitial", "series": ["Ar in intermetallic compounds, between the sites", "Light impurities in ScAl, between the sites"], "method": "Plane-wave PAW DFT in VASP 6.6.1, in a neutral periodic cell of the ideal crystal, of fixed size, with no spin–orbit coupling. The supercells have no spin, though PBEsol tested the guest's main structures for a moment. The learned potentials PET-OMat-S 1.0 and PET-MAD-S 1.6 proposed structures and shaped the optimiser's steps, and give none of the values. r²SCAN relaxed them with quicker settings: a coarse 2×2×2 k-mesh, a smearing of 0.2 eV, a cutoff of 400 eV, and softer PAW datasets, some with fewer semicore shells. Those also gave the guest's force constants, by central differences with the host held still. Its final energies are single points at 500 eV, with the recommended or harder datasets, on a 4×4×4 mesh in the coarse mesh's density (Harris's energy), extrapolated from a smearing of 0.1 eV to none. For those each structure was given any symmetry that it had within 0.1 Å, and stretched to those datasets' lattice, which was relaxed at 800 eV. r²SCAN+rVV10, PBEsol and RPBE gave single points at those structures on the coarse mesh, stretched to each one's own lattice (for r²SCAN+rVV10 only to first order, by the pressure), and take r²SCAN's correction for the mesh and its force constants. Each relaxed its own gases and elements.", "search": "Between them the potentials found 12 forms and tried 100 paths. r²SCAN's runs on those that could matter numbered 28 for single points, 3 for relaxations and 6 for searches for saddles. Each new saddle that converged was followed down to its ends. Twenty random cases were searched again, harder and from another seed but with the same potentials. They gave no path that was over 0.02 eV (1%) lower. The guest may push out a host atom that stays near, but the crystal has no other defect. In a real film, grain boundaries are often much faster than the lattice.", "definitions": "A migration barrier is the highest saddle of the lowest path found on which the guest can travel without end in those directions, over its lowest form. Directions are on the conventional cell's three axes. The diffusivity is a lone interstitial's, from harmonic transition-state theory for each hop found, summed over the crystal's network of them. It counts only the guest's own vibrations, and leaves out the host's, tunnelling, recrossing, expansion, melting and changes of phase. The theory fails where a barrier is under a few kT, and an error of 0.1 eV is 0.75 decades at 400 °C. The activation energy and D₀ are those of the tangent to ln D against 1/kT. The permeability is the interstitials' steady flux times a film's thickness, with 1 bar of each named gas on one side and no guest on the other. It assumes a dilute solution, surfaces in equilibrium with the gases, and that no compound of the guest forms, so under a reactive gas it's only a coefficient, to be scaled down to the guest's real activity. A relaxation volume is the defect's swelling of the crystal at a fixed shape: the rise in the cell's pressure times its volume, over the bulk modulus for an even scaling of the perfect crystal. A free crystal's can differ much where the crystal is anisotropic or its atoms shift under pressure, and a small one even in sign. The strain energy is roughly what the even swelling would release, and hasn't been taken off.", "known_errors": "We found no sound measurement for this sort of guest and host, so these values are unchecked. In tests, a still finer mesh moved barriers by up to 0.04 eV (3%) in eight cases, harder datasets at 600 eV by up to 0.01 eV (1%) in six, and a self-consistent density by as much in five. The fine mesh's own correction can be 0.2 eV (about 10%), so the path that the coarse one chose may not be quite the lowest. The cell's size wasn't tested. Relaxation volumes come from the coarse mesh, and were up to 12% off for five interstitials, and probably about 20% for copper's vacancy, though one doubtful test gave 50%. A hop that seemed to lie well under the highest had only one single point, which can miss its top.", "doubts": ["Some of these results are doubtful; see the notes after them."], "host": {"name": "ScAl", "structure": "CsCl type", "space_group": "Pm-3m (221)", "r²SCAN lattice constants, Å": [3.372, 3.372, 3.372], "r²SCAN bulk modulus, under a uniform stretch with no relaxation, GPa": 83, "supercell": "108 sites, about 14 Å or more from their images", "formation energy, eV per atom": {"r²SCAN": -0.48, "r²SCAN+rVV10": -0.49, "PBEsol": -0.46, "RPBE": -0.43}, "r²SCAN mean Bader charges, e": {"Sc": 1.28, "Al": -1.28}}, "traps": "In r²SCAN, the Al vacancy binds this guest by 3.33 eV. In r²SCAN, the Sc vacancy binds this guest by 3.74 eV. With vacancies in equilibrium, r²SCAN has at most about 10^-19 of the guests as interstitials at 400 °C. So a measured diffusivity would be that much lower, unless the guest moves faster with vacancies, which wasn't calculated. Such traps lower the effective diffusivity, but not the steady permeation by interstitials.", "values": {"migration barrier in all three dimensions, eV": {"static": {"r²SCAN": 0.72, "r²SCAN+rVV10": 0.75, "PBEsol": 0.75, "RPBE": 0.49}, "with zero-point energies": {"r²SCAN": 0.71, "r²SCAN+rVV10": 0.74, "PBEsol": 0.74, "RPBE": 0.49}}, "agreement": "r²SCAN, r²SCAN+rVV10, PBEsol and RPBE put the lowest static barrier from 0.49 to 0.75 eV, a spread of 36% of r²SCAN's value. Only r²SCAN is at its own minimum and saddle, which may explain part of that.", "diffusivity": {"log₁₀ D, with D in m²/s": {"100 °C": {"r²SCAN": -15.8, "r²SCAN+rVV10": -16.2, "PBEsol": -16.2, "RPBE": -12.8}, "400 °C": {"r²SCAN": -11.5, "r²SCAN+rVV10": -11.7, "PBEsol": -11.6, "RPBE": -9.8}, "800 °C": {"r²SCAN": -9.4, "r²SCAN+rVV10": -9.6, "PBEsol": -9.5, "RPBE": -8.4}}, "activation energy at 400 °C, eV": {"r²SCAN": 0.72, "r²SCAN+rVV10": 0.76, "PBEsol": 0.75, "RPBE": 0.5}, "log₁₀ D₀ at 400 °C, with D₀ in m²/s": {"r²SCAN": -6.0, "r²SCAN+rVV10": -6.0, "PBEsol": -6.0, "RPBE": -6.0}}, "log₁₀ of the permeability, in atoms m⁻¹ s⁻¹": {"under Ar": {"100 °C": {"r²SCAN": -95.3, "r²SCAN+rVV10": -93.6, "PBEsol": -89.2, "RPBE": -93.6}, "400 °C": {"r²SCAN": -45.7, "r²SCAN+rVV10": -44.8, "PBEsol": -42.3, "RPBE": -44.8}, "800 °C": {"r²SCAN": -22.6, "r²SCAN+rVV10": -22.0, "PBEsol": -20.5, "RPBE": -22.0}}}}, "the lowest form, in r²SCAN": {"form": "The guest lies 1.69 Å from the nearest site, which is one of Al. Sites with no atom of their own within 0.7 Å: Al (1.7 Å from the guest), Al (1.7 Å from the guest). An atom of Al (2.4 Å from the guest) lies off the sites, or shares one. An atom of Al (2.4 Å from the guest) lies off the sites, or shares one.", "guest's nearest atoms' distances, Å": {"Al": [2.41, 2.41], "Sc": [2.53, 2.53, 2.53, 2.53]}, "guest's Bader charge, e": -0.59, "guest's Bader volume, Å³": 17.3, "quanta of the guest's vibrations, meV": [29, 30, 30], "relaxation volume, Å³": 29.3, "strain energy of the fixed cell, eV": 0.11, "atoms around the guest (x y z from it, Å)": "Al 0.00 2.41 0.00; Al 0.00 -2.41 0.00; Sc -1.79 0.00 1.79; Sc 1.79 0.00 -1.79; Sc -1.79 0.00 -1.79; Sc 1.79 0.00 1.79; Al 0.00 -1.73 3.34; Al -3.34 -1.73 0.00"}, "the highest saddle for travel in all three dimensions, in r²SCAN": {"on a hop in which": "the guest moves 2.38 Å and an atom of Al moves 1.03 Å", "form": "The guest lies 1.25 Å from the nearest site, which is one of Sc. Sites with no atom of their own within 0.7 Å: Sc (1.2 Å from the guest), Al (1.8 Å from the guest). An atom of Sc (2.3 Å from the guest) lies off the sites, or shares one. An atom of Al (2.6 Å from the guest) lies off the sites, or shares one.", "guest's nearest atoms' distances, Å": {"Sc": [2.27, 2.55, 2.8, 2.8], "Al": [2.59, 2.9, 2.9]}, "guest's Bader charge, e": -0.44, "guest's Bader volume, Å³": 16.8, "quanta of the guest's vibrations across the path, meV": [26, 44], "relaxation volume, Å³": 39.4, "strain energy of the fixed cell, eV": 0.19, "atoms around the guest (x y z from it, Å)": "Sc -1.91 0.88 0.88; Sc 2.45 0.50 0.50; Al 1.16 -1.64 -1.64; Sc -0.90 -2.61 0.45; Sc -0.90 0.45 -2.61; Al 0.90 -1.27 2.45; Al 0.90 2.45 -1.27; Al 0.66 2.18 2.18; Al -2.83 -1.16 -1.16"}, "path": {"about": "These hops can be repeated without end, with any steps between forms that differ by under 0.35 Å, which are taken to have no barrier and aren't listed. Energies here are r²SCAN's with the quicker settings, which can be 0.1 eV or more off, over form A, which is the lowest. A form with no energy wasn't fully relaxed in DFT, and its shape may be a learned potential's.", "forms": {"A": {"energy, eV": 0.0, "form": "The guest lies 1.69 Å from the nearest site, which is one of Al. Sites with no atom of their own within 0.7 Å: Al (1.7 Å from the guest), Al (1.7 Å from the guest). An atom of Al (2.4 Å from the guest) lies off the sites, or shares one. An atom of Al (2.4 Å from the guest) lies off the sites, or shares one.", "guest's nearest atoms' distances, Å": {"Al": [2.41, 2.41], "Sc": [2.53, 2.53, 2.53, 2.53]}}}, "hops": [{"from": "A", "to": "A", "in which": "the guest moves 2.38 Å and an atom of Al moves 1.03 Å", "top, eV": 0.68}]}, "notes_on_the_results": {"doubts": ["With the highest saddle the whole cell distorts (its far half by 0.11 Å), so its energy may depend much on the cell's size."]}, "run_times": ["a perfect crystal, relaxed in r²SCAN in VASP, 4 runs (1 to 2 atoms): 33 to 265 s each on 32 vCPUs (AMD EPYC, Intel Xeon).", "a perfect crystal, relaxed in PBEsol in VASP, 3 runs (1 to 2 atoms): 27 to 106 s each on 32 vCPUs (AMD EPYC).", "a perfect crystal, relaxed in RPBE in VASP, 3 runs (1 to 2 atoms): 27 to 97 s each on 32 vCPUs (AMD EPYC).", "a perfect crystal, relaxed in r²SCAN+rVV10 in VASP, 3 runs (1 to 2 atoms): 52 to 306 s each on 32 vCPUs (AMD EPYC).", "a reference gas, relaxed in r²SCAN in VASP, with its vibrations (1 atoms): 55 s on 16 vCPUs (AMD EPYC).", "a reference gas, relaxed in PBEsol in VASP, with its vibrations (1 atoms): 25 s on 16 vCPUs (Intel Xeon).", "a reference gas, relaxed in RPBE in VASP, with its vibrations (1 atoms): 31 s on 16 vCPUs (AMD EPYC).", "a reference gas, relaxed in r²SCAN+rVV10 in VASP, with its vibrations (1 atoms): 80 s on 16 vCPUs (Intel Xeon).", "single points in r²SCAN and r²SCAN+rVV10 in VASP, with Bader charges by critic2, and r²SCAN's levels on the fine mesh, 4 runs (108 to 109 atoms): 3,817 to 6,192 s each on 32 vCPUs (AMD EPYC, Intel Xeon).", "a PBEsol single point in VASP, on the coarse mesh, 4 runs (108 to 109 atoms): 927 to 1,235 s each on 16 vCPUs (AMD EPYC, Intel Xeon).", "a RPBE single point in VASP, on the coarse mesh, 4 runs (108 to 109 atoms): 857 to 1,394 s each on 16 vCPUs (AMD EPYC, Intel Xeon).", "a search for forms and paths with the learned potential PET-OMat-S 1.0, which only proposes structures (109 atoms): 301 s on 8 vCPUs (Intel Xeon).", "a search for forms and paths with the learned potential PET-MAD-S 1.6, which only proposes structures (109 atoms): 595 s on 8 vCPUs (AMD EPYC).", "the choice of the next runs, with any further paths from the learned potential PET-OMat-S 1.0, 8 runs: 2 to 4 s each on 4 vCPUs (AMD EPYC, Intel Xeon).", "a r²SCAN single point in VASP, to screen a proposed structure, 28 runs (109 atoms): 725 to 3,161 s each on 16 vCPUs (AMD EPYC, Intel Xeon).", "a r²SCAN relaxation in VASP, with the guest's force constants, 3 runs (109 atoms): 3,603 to 9,508 s each on 32 vCPUs (AMD EPYC, Intel Xeon).", "a r²SCAN search for a saddle in VASP, with the guest's force constants and a descent to its ends, 3 runs (109 atoms): 7,670 to 9,443 s each on 32 vCPUs (AMD EPYC, Intel Xeon).", "a r²SCAN search for a saddle in VASP, from an elastic band, with the guest's force constants and a descent to its ends, 3 runs (109 atoms): 20,754 to 22,875 s each on 32 vCPUs (AMD EPYC, Intel Xeon).", "PBEsol single points in VASP, with and without spin, 2 runs (109 atoms): 2,623 to 2,936 s each on 16 vCPUs (AMD EPYC, Intel Xeon)."]}